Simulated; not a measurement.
{"material": "P-6m2 WN(10-12) on Imma SiB₃(100)", "family": "metals on semiconductors and insulators", "design": {"substrate": "SiB3", "film": "WN", "fit": 1}, "method": "One abrupt interface between two stoichiometric slabs in vacuum, at 0 K, with the film strained to the substrate. Indices are on the axes of each space group's standard setting. Each crystal was relaxed beforehand in r²SCAN+rVV10 in VASP. The learned potential PET-MAD ranked its faces and endings, and with D3 chose the arrangement, and but for magnetic metals and some other magnets set the film's thinning and inner displacements and each slab's far face, which DFT holds as they are. r²SCAN+rVV10 in our DFT code (PAW, 480 eV, dipole correction) relaxed up to 6 Å on each side of the interface, and the same atoms of each slab alone, for up to three pairs of endings. The values are those of the pair with the highest work of separation less the cost of its two cuts, which is the potential's less what the bare slabs gain in DFT. Band edges are those of the unstrained bulk crystals in HSE06, plus any spin–orbit shift from r²SCAN in VASP, lined up by the atoms' potentials in each slab's middle, and followed to the interface along any field there.", "check_against_measurements": {"summary": "The barriers were compared with published measurements on 249 pairs, whatever face was measured and with a pair's two barriers related by its measured gap, and were 0.45 eV off for electrons and 0.53 for holes (root mean square), with the largest misses on wide gaps. Their differences between two substrates under one metal beat predicting none, though for electrons only narrowly without the gaps of over 5 eV, but those between two metals on one substrate didn't: they were 0.44 eV off against 0.38, though 70% of those measured at 0.2 eV or more had the right sign. The works were compared with those of 62 pairs, mostly from liquid drops on ceramics or glass and then raised by 28% (the median by which the solid metals' calculated surface energies exceed their liquids' measured surface tensions), and were 0.76 J/m² too high on average, most of all on nitrides, SiC and diamond, and their differences were worse than predicting none (1.04 against 0.54 J/m²). The dipole is unchecked. Where two metals' barriers were calculated to differ by 0.65 eV or more, the measured difference was typically a third of that, so a ranking of metals is the calculation's, and may not hold in real contacts. The 25 electron barriers that were calculated at 0.6 eV or less, with 1.5 eV or more for holes, were 0.5 eV too low on average. About a fifth of the library was added after this comparison: most of its magnets, ordered alloys and semimetals, every crystal of over 24 atoms, and those with Pr, Nd or a noble gas. Eleven electron barriers with those metals, seven of them Cr's, were then 0.77 eV off, or 0.43 without Cr on BN, which was 2.2 eV too low. Three more were stopped unfinished.", "properties": {"electron barrier": {"bar": "missed, with an error in a change of substrate of 0.63 eV, against a bar of 0.40 and 1.31 for predicting no change", "least_change_taken_as_resolved": "0.65 eV"}, "hole barrier": {"bar": "missed, with an error in a change of substrate of 0.80 eV, against a bar of 0.40 and 1.71 for predicting no change", "least_change_taken_as_resolved": "0.8 eV"}}, "failed": {"a barrier's change between two metals on one substrate": "an error of 0.44 eV, against a bar of 0.40 and 0.38 for predicting no change", "work of separation": "an error in a change of 1.04 J/m², against a bar of 0.45 and 0.54 for predicting no change"}}, "known_limit": "Against measurements of liquid metals on crystals with a gap, this method's works of separation did worse than predicting no change. They are those of ideal, clean faces, and can be many times the measured ones, above all on diamond, SiC and nitrides. Our DFT code often warns that a k-mesh, which is shifted off Γ, lacks the crystal's symmetry. For 107 bulk crystals with that warning, the HSE06 gaps were within 0.1 eV of VASP's. Its effect on the slabs is untested.", "warnings": ["Only those faces of SiB₃ that have small cells were tried, so it may have one of lower energy.", "Nothing tests how far the two crystals would react in time, or whether this interface could be grown. Other faces, endings or oxygen contents can give very different values."], "caution": "Some of these results are doubtful; see the notes after them.", "substrate": {"formula": "SiB3", "space_group": "Imma", "lattice_lengths_A": [8.352, 12.542, 6.2], "face": "(100)", "cells_in_the_ending": 1, "outer_planes_before_relaxing": "Si₂, B₄ at 0.5 Å, B₄ at 1.0 Å, Si₄B₈ at 1.9 Å", "on_the_relaxed_bare_face": "each element's outermost atom lies at a depth of 0.0 Å for Si and 0.6 Å for B", "hse06_gap_eV": 2.19, "r2scan_rvv10_gap_without_spin_orbit_coupling_eV": 1.53, "spin_orbit_coupling_included": false, "bare_ionisation_energy_eV": 6.42, "bare_electron_affinity_eV": 4.23}, "film": {"formula": "WN", "space_group": "P-6m2", "lattice_lengths_A": [2.845, 2.845, 2.888], "face": "(10-12)", "cells_in_the_ending": 1, "outer_planes_before_relaxing": "W, N at 0.8 Å, W at 1.2 Å, N at 2.1 Å", "on_the_relaxed_bare_face": "each element's outermost atom lies at a depth of 0.0 Å for W and 0.7 Å for N", "note": "The lattice lengths are the unstrained crystal's, and the bare levels the strained film's.", "bare_work_function_eV": 4.46}, "fit": "5 cells of WN(10-12) on 1 of SiB₃(100), with [4-2-2-3] along [001], in 77.8 Å² and 292 atoms; the film is strained by −1.5% and −2.9% in the plane and +2.4% along its normal", "values": {"electron_barrier_eV": 0.77, "hole_barrier_eV": 1.42, "work_of_separation_J_per_m2": 4.3, "shortest_distance_across_A": 2.09, "interface_dipole_eV": -0.54}, "standard_errors": {}, "definitions": {"electron_barrier_eV": "The substrate's conduction edge less the Fermi level.", "hole_barrier_eV": "The Fermi level less the substrate's valence edge.", "work_of_separation_J_per_m2": "The energy to part the interface into two relaxed slabs, with the film still strained.", "shortest_distance_across_A": "The shortest distance between an atom of the substrate and one of the film.", "interface_dipole_eV": "How far joining raises the film's levels against the substrate's, from where a common vacuum level puts them."}, "search": ["the learned potential PET-MAD, with D3's dispersion, relaxed 30 placings of 2 pairs of endings, and has a work of separation of 4.33 J/m² for this one", "SiB₃ ends, before relaxing and in one cell of its face, in Si₂, B₄ at 0.5 Å, B₄ at 1.0 Å, Si₄B₈ at 1.9 Å", "WN ends, before relaxing and in one cell of its face, in W, N at 0.8 Å, W at 1.2 Å, N at 2.1 Å"], "other_endings": ["in the same DFT with SiB₃ ending in Si, Si at 0.3 Å, B₄ at 0.8 Å, B₄ at 1.3 Å (the cut goes through a plane of Si₂, and leaves it partly filled, with Si), which ranks 0.78 J/m² behind: electron barrier 0.64 eV, hole barrier 1.55 eV, dipole −0.01 eV and work of separation 3.64 J/m², with a bare ionisation energy of 6.03 eV for SiB₃ and W–B nearest across (its joined cell's furthest atom, of W, moved 1.39 Å; less sure, for a rearranged joined cell and the start of a reaction or of mixing)"], "bonding": "shortest distance across 2.09 Å (W–B, the film's atom first); contacts within 1.17 times their covalent radii and 0.7 Å of both atoms' shortest: W–B 15.4 per nm² at 2.09–2.63 Å, W–Si 12.9 per nm² at 2.44–2.91 Å", "structure": {"cell_A": [[6.2, 0.0, 0.0], [0.0, 12.542, 0.0], [0.0, 0.0, 51.2]], "symbols": "Si Si B B B B B B B B Si Si Si Si B B B B B B B B B B B B B B B B Si Si Si Si B B B B B B B B Si Si Si Si B B B B B B B B B B B B B B B B Si Si Si Si B B B B B B B B Si Si Si Si B B B B B B B B B B B B B B B B Si Si Si Si B B B B B B B B Si Si Si Si B B B B B B B B B B B B B B B B Si Si Si Si B B B B B B B B Si Si Si Si B B B B B B B B B B B B B B B B Si Si Si Si B B B B B B B B Si Si Si Si B B B B B B B B B B B B B B B B Si Si N W N W N W N W N W N W N W N W N W N W N W N W N W N W N W N W N W N W N W N W N W N W N W N W N W N W N W N W N W N W N W N W N W N W N W N W N W N W N W N W N W N W N W N W N W N W N W N W N W N W", "substrate_atoms": 192, "positions_from_the_learned_potential_A": [[5.35, 9.39, 6.83], [0.88, 3.12, 6.84], [0.81, 6.32, 7.32], [5.39, 0.05, 7.31], [5.42, 6.2, 7.31], [0.79, 12.47, 7.31], [6.11, 7.73, 7.7], [0.09, 1.46, 7.7], [0.12, 4.79, 7.71], [6.09, 11.06, 7.71], [3.09, 4.28, 8.63], [3.13, 8.27, 8.6], [3.07, 1.99, 8.61], [3.11, 10.55, 8.63], [1.49, 5.44, 8.62], [4.73, 7.1, 8.61], [1.47, 0.83, 8.61], [4.71, 11.71, 8.61], [4.81, 5.24, 8.59], [1.42, 7.29, 8.59], [4.79, 1.02, 8.59], [1.39, 11.52, 8.59], [0.05, 4.85, 9.54], [6.15, 11.12, 9.54], [6.16, 7.69, 9.54], [0.03, 1.42, 9.54], [5.25, 6.22, 10.05], [0.95, 12.49, 10.05], [0.96, 6.32, 10.05], [5.24, 0.05, 10.05], [0.4, 3.13, 10.59], [5.81, 9.4, 10.59], [2.7, 3.13, 10.88], [3.5, 9.4, 10.88], [4.06, 0.03, 11.31], [2.14, 6.3, 11.32], [2.13, 12.51, 11.31], [4.07, 6.24, 11.31], [3.08, 1.41, 11.86], [3.12, 7.68, 11.86], [3.12, 11.13, 11.86], [3.08, 4.86, 11.86], [0.02, 10.6, 12.78], [6.18, 1.94, 12.78], [0.02, 8.21, 12.78], [6.18, 4.33, 12.78], [4.52, 11.67, 12.78], [1.68, 0.87, 12.78], [4.52, 7.14, 12.78], [1.68, 5.4, 12.78], [1.71, 11.61, 12.78], [4.49, 0.93, 12.78], [1.71, 7.21, 12.78], [4.49, 5.34, 12.78], [3.12, 11.13, 13.7], [3.08, 4.86, 13.7], [3.08, 1.41, 13.7], [3.12, 7.69, 13.7], [2.14, 12.52, 14.24], [4.06, 6.25, 14.24], [4.06, 0.02, 14.24], [2.14, 6.29, 14.24], [3.49, 9.41, 14.71], [2.71, 3.14, 14.71], [5.81, 9.41, 15.02], [0.39, 3.14, 15.02], [0.96, 6.29, 15.49], [5.24, 0.02, 15.49], [5.24, 6.25, 15.49], [0.96, 12.52, 15.49], [6.18, 7.69, 16.03], [0.02, 1.41, 16.03], [0.02, 4.86, 16.03], [6.18, 11.13, 16.03], [3.12, 4.33, 16.95], [3.08, 8.21, 16.95], [3.12, 1.94, 16.95], [3.08, 10.6, 16.95], [1.42, 5.4, 16.95], [4.78, 7.14, 16.95], [1.42, 0.87, 16.95], [4.78, 11.67, 16.95], [4.81, 5.34, 16.95], [1.39, 7.21, 16.95], [4.81, 0.93, 16.95], [1.39, 11.61, 16.95], [0.02, 4.86, 17.88], [6.18, 11.13, 17.88], [6.18, 7.69, 17.88], [0.02, 1.41, 17.88], [5.24, 6.25, 18.41], [0.96, 12.52, 18.41], [0.96, 6.29, 18.41], [5.24, 0.02, 18.41], [0.39, 3.14, 18.89], [5.81, 9.41, 18.89], [2.71, 3.14, 19.19], [3.49, 9.41, 19.19], [4.06, 0.02, 19.66], [2.14, 6.29, 19.66], [2.14, 12.52, 19.66], [4.06, 6.25, 19.66], [3.08, 1.41, 20.2], [3.12, 7.69, 20.2], [3.12, 11.13, 20.2], [3.08, 4.86, 20.2], [0.02, 10.6, 21.13], [6.18, 1.94, 21.13], [0.02, 8.21, 21.13], [6.18, 4.33, 21.13], [4.52, 11.67, 21.13], [1.68, 0.87, 21.13], [4.52, 7.14, 21.13], [1.68, 5.4, 21.13], [1.71, 11.61, 21.13], [4.49, 0.93, 21.13], [1.71, 7.21, 21.13], [4.49, 5.34, 21.13], [3.12, 11.13, 22.05], [3.08, 4.86, 22.05], [3.08, 1.41, 22.05], [3.12, 7.69, 22.05], [2.14, 12.52, 22.59], [4.06, 6.25, 22.59], [4.06, 0.02, 22.59], [2.14, 6.29, 22.59], [3.49, 9.41, 23.06], [2.71, 3.14, 23.06], [5.81, 9.41, 23.37], [0.39, 3.14, 23.37], [0.96, 6.29, 23.84], [5.24, 0.02, 23.84], [5.24, 6.25, 23.84], [0.96, 12.52, 23.84], [6.18, 7.69, 24.38], [0.02, 1.41, 24.38], [0.02, 4.86, 24.38], [6.18, 11.13, 24.38], [3.12, 4.33, 25.3], [3.08, 8.21, 25.3], [3.12, 1.94, 25.3], [3.08, 10.6, 25.3], [1.42, 5.4, 25.3], [4.78, 7.14, 25.3], [1.42, 0.87, 25.3], [4.78, 11.67, 25.3], [4.81, 5.34, 25.3], [1.39, 7.21, 25.3], [4.81, 0.93, 25.3], [1.39, 11.61, 25.3], [0.02, 4.87, 26.21], [6.19, 11.11, 26.24], [6.18, 7.7, 26.22], [0.02, 1.4, 26.22], [5.23, 6.26, 26.74], [0.96, 12.51, 26.75], [0.94, 6.31, 26.78], [5.25, 0.01, 26.77], [0.4, 3.15, 27.18], [5.84, 9.39, 27.29], [2.7, 3.14, 27.49], [3.52, 9.42, 27.59], [4.07, 0.03, 28.03], [2.1, 6.33, 28.05], [2.16, 12.51, 27.96], [4.03, 6.25, 27.96], [3.09, 1.44, 28.5], [3.15, 7.68, 28.58], [3.11, 11.15, 28.57], [3.02, 4.86, 28.5], [6.16, 10.68, 29.94], [6.19, 1.92, 29.35], [0.02, 8.26, 29.78], [6.19, 4.33, 29.37], [4.51, 11.74, 29.53], [1.66, 0.89, 29.33], [4.61, 7.07, 29.41], [1.64, 5.43, 29.48], [1.65, 11.65, 29.45], [4.48, 0.97, 29.49], [1.72, 7.22, 29.59], [4.49, 5.27, 29.32], [3.07, 11.18, 30.37], [3.05, 4.77, 30.26], [3.02, 1.5, 30.3], [3.24, 7.66, 30.36], [2.14, 0.1, 30.79], [4.04, 6.07, 30.74], [3.93, 0.09, 30.98], [2.31, 6.28, 31.02], [3.56, 9.47, 31.28], [0.34, 3.11, 31.45], [4.82, 9.97, 44.37], [3.17, 9.22, 43.63], [1.36, 10.15, 43.18], [5.72, 9.51, 42.55], [3.83, 10.47, 41.99], [1.96, 9.84, 41.19], [0.12, 10.78, 40.85], [3.23, 7.63, 39.96], [2.59, 11.1, 39.54], [0.72, 10.47, 38.69], [3.82, 8.91, 38.27], [1.96, 8.27, 37.43], [1.33, 11.73, 36.99], [4.46, 8.59, 36.17], [2.58, 9.53, 35.8], [0.75, 8.89, 34.88], [5.12, 9.86, 34.5], [3.27, 9.21, 33.69], [1.46, 10.11, 33.34], [5.87, 9.5, 32.22], [6.06, 12.48, 44.37], [4.41, 11.73, 43.63], [2.6, 0.12, 43.18], [0.76, 12.02, 42.55], [5.07, 0.43, 41.99], [3.2, 12.35, 41.19], [1.36, 0.74, 40.85], [4.47, 10.14, 39.96], [3.83, 1.06, 39.54], [1.96, 0.43, 38.69], [5.06, 11.42, 38.27], [3.21, 10.79, 37.45], [2.58, 1.69, 37.0], [5.69, 11.1, 36.1], [3.83, 12.04, 35.82], [1.98, 11.4, 34.94], [0.11, 12.34, 34.41], [4.53, 11.72, 33.37], [2.67, 0.04, 33.4], [0.83, 11.93, 32.42], [1.1, 2.44, 44.37], [5.65, 1.7, 43.63], [3.84, 2.63, 43.18], [2.0, 1.98, 42.55], [0.11, 2.94, 41.99], [4.44, 2.32, 41.19], [2.6, 3.25, 40.85], [5.71, 0.11, 39.96], [5.07, 3.57, 39.54], [3.2, 2.94, 38.69], [0.1, 1.39, 38.27], [4.45, 0.75, 37.44], [3.83, 4.2, 37.0], [0.72, 1.06, 36.12], [5.07, 2.01, 35.81], [3.25, 1.38, 34.91], [1.37, 2.29, 34.53], [5.8, 1.67, 33.41], [3.95, 2.62, 33.28], [2.28, 1.82, 32.27], [2.34, 4.95, 44.37], [0.69, 4.21, 43.63], [5.08, 5.14, 43.18], [3.24, 4.49, 42.55], [1.35, 5.45, 41.99], [5.68, 4.83, 41.19], [3.84, 5.76, 40.85], [0.75, 2.62, 39.96], [0.11, 6.08, 39.54], [4.44, 5.45, 38.69], [1.34, 3.89, 38.27], [5.69, 3.26, 37.44], [5.07, 6.72, 36.98], [1.97, 3.56, 36.16], [0.11, 4.52, 35.78], [4.48, 3.87, 34.9], [2.61, 4.81, 34.54], [0.79, 4.16, 33.62], [5.14, 5.12, 33.33], [3.29, 4.59, 32.37], [3.58, 7.46, 44.37], [1.93, 6.72, 43.63], [0.12, 7.64, 43.18], [4.48, 7.0, 42.55], [2.59, 7.96, 41.99], [0.72, 7.34, 41.19], [5.08, 8.27, 40.85], [1.99, 5.13, 39.96], [1.35, 8.59, 39.54], [5.68, 7.96, 38.69], [2.58, 6.4, 38.27], [0.74, 5.77, 37.43], [0.11, 9.22, 37.0], [3.21, 6.08, 36.14], [1.37, 7.03, 35.77], [5.73, 6.38, 34.9], [3.86, 7.31, 34.47], [2.04, 6.62, 33.48], [0.22, 7.6, 33.24], [4.53, 7.2, 32.42]], "relaxed_positions_A": [[5.35, 9.39, 6.83], [0.88, 3.12, 6.84], [0.81, 6.32, 7.32], [5.39, 0.05, 7.31], [5.42, 6.2, 7.31], [0.79, 12.47, 7.31], [6.11, 7.73, 7.7], [0.09, 1.46, 7.7], [0.12, 4.79, 7.71], [6.09, 11.06, 7.71], [3.09, 4.28, 8.63], [3.13, 8.27, 8.6], [3.07, 1.99, 8.61], [3.11, 10.55, 8.63], [1.49, 5.44, 8.62], [4.73, 7.1, 8.61], [1.47, 0.83, 8.61], [4.71, 11.71, 8.61], [4.81, 5.24, 8.59], [1.42, 7.29, 8.59], [4.79, 1.02, 8.59], [1.39, 11.52, 8.59], [0.05, 4.85, 9.54], [6.15, 11.12, 9.54], [6.16, 7.69, 9.54], [0.03, 1.42, 9.54], [5.25, 6.22, 10.05], [0.95, 12.49, 10.05], [0.96, 6.32, 10.05], [5.24, 0.05, 10.05], [0.4, 3.13, 10.59], [5.81, 9.4, 10.59], [2.7, 3.13, 10.88], [3.5, 9.4, 10.88], [4.06, 0.03, 11.31], [2.14, 6.3, 11.32], [2.13, 12.51, 11.31], [4.07, 6.24, 11.31], [3.08, 1.41, 11.86], [3.12, 7.68, 11.86], [3.12, 11.13, 11.86], [3.08, 4.86, 11.86], [0.02, 10.6, 12.78], [6.18, 1.94, 12.78], [0.02, 8.21, 12.78], [6.18, 4.33, 12.78], [4.52, 11.67, 12.78], [1.68, 0.87, 12.78], [4.52, 7.14, 12.78], [1.68, 5.4, 12.78], [1.71, 11.61, 12.78], [4.49, 0.93, 12.78], [1.71, 7.21, 12.78], [4.49, 5.34, 12.78], [3.12, 11.13, 13.7], [3.08, 4.86, 13.7], [3.08, 1.41, 13.7], [3.12, 7.69, 13.7], [2.14, 12.52, 14.24], [4.06, 6.25, 14.24], [4.06, 0.02, 14.24], [2.14, 6.29, 14.24], [3.49, 9.41, 14.71], [2.71, 3.14, 14.71], [5.81, 9.41, 15.02], [0.39, 3.14, 15.02], [0.96, 6.29, 15.49], [5.24, 0.02, 15.49], [5.24, 6.25, 15.49], [0.96, 12.52, 15.49], [6.18, 7.69, 16.03], [0.02, 1.41, 16.03], [0.02, 4.86, 16.03], [6.18, 11.13, 16.03], [3.12, 4.33, 16.95], [3.08, 8.21, 16.95], [3.12, 1.94, 16.95], [3.08, 10.6, 16.95], [1.42, 5.4, 16.95], [4.78, 7.14, 16.95], [1.42, 0.87, 16.95], [4.78, 11.67, 16.95], [4.81, 5.34, 16.95], [1.39, 7.21, 16.95], [4.81, 0.93, 16.95], [1.39, 11.61, 16.95], [0.02, 4.86, 17.88], [6.18, 11.13, 17.88], [6.18, 7.69, 17.88], [0.02, 1.41, 17.88], [5.24, 6.25, 18.41], [0.96, 12.52, 18.41], [0.96, 6.29, 18.41], [5.24, 0.02, 18.41], [0.39, 3.14, 18.89], [5.81, 9.41, 18.89], [2.71, 3.14, 19.19], [3.49, 9.41, 19.19], [4.06, 0.02, 19.66], [2.14, 6.29, 19.66], [2.14, 12.52, 19.66], [4.06, 6.25, 19.66], [3.08, 1.41, 20.2], [3.12, 7.69, 20.2], [3.12, 11.13, 20.2], [3.08, 4.86, 20.2], [0.02, 10.6, 21.13], [6.18, 1.94, 21.13], [0.02, 8.21, 21.13], [6.18, 4.33, 21.13], [4.52, 11.67, 21.13], [1.68, 0.87, 21.13], [4.52, 7.14, 21.13], [1.68, 5.4, 21.13], [1.71, 11.61, 21.13], [4.49, 0.93, 21.13], [1.71, 7.21, 21.13], [4.49, 5.34, 21.13], [3.12, 11.13, 22.05], [3.08, 4.86, 22.05], [3.08, 1.41, 22.05], [3.12, 7.69, 22.05], [2.14, 12.52, 22.59], [4.06, 6.25, 22.59], [4.06, 0.02, 22.59], [2.14, 6.29, 22.59], [3.49, 9.41, 23.06], [2.71, 3.14, 23.06], [5.81, 9.41, 23.37], [0.39, 3.14, 23.37], [0.96, 6.29, 23.84], [5.24, 0.02, 23.84], [5.24, 6.25, 23.84], [0.96, 12.52, 23.84], [6.18, 7.69, 24.38], [0.02, 1.41, 24.38], [0.02, 4.86, 24.38], [6.18, 11.13, 24.38], [3.12, 4.33, 25.3], [3.08, 8.21, 25.3], [3.12, 1.94, 25.3], [3.08, 10.6, 25.3], [1.42, 5.4, 25.3], [4.78, 7.14, 25.3], [1.42, 0.87, 25.3], [4.78, 11.67, 25.3], [4.81, 5.34, 25.3], [1.39, 7.21, 25.3], [4.81, 0.93, 25.3], [1.39, 11.61, 25.3], [0.01, 4.87, 26.22], [6.18, 11.1, 26.25], [6.17, 7.71, 26.23], [0.01, 1.41, 26.22], [5.23, 6.26, 26.75], [0.94, 12.5, 26.75], [0.95, 6.31, 26.79], [5.23, 0.01, 26.76], [0.35, 3.16, 27.2], [5.89, 9.38, 27.34], [2.65, 3.18, 27.49], [3.56, 9.42, 27.61], [4.03, 0.06, 28.0], [2.11, 6.32, 28.1], [2.11, 12.49, 27.97], [4.07, 6.24, 27.99], [2.98, 1.45, 28.45], [3.16, 7.68, 28.61], [3.11, 11.15, 28.6], [3.07, 4.86, 28.55], [6.14, 10.81, 30.09], [6.1, 1.96, 29.32], [0.05, 8.31, 29.72], [6.24, 4.34, 29.57], [4.51, 11.83, 29.5], [1.56, 0.88, 29.32], [4.65, 7.1, 29.41], [1.7, 5.43, 29.57], [1.63, 11.65, 29.47], [4.37, 1.07, 29.41], [1.75, 7.22, 29.65], [4.54, 5.3, 29.38], [3.11, 11.24, 30.43], [3.13, 4.8, 30.34], [2.89, 1.59, 30.25], [3.28, 7.7, 30.39], [2.05, 0.13, 30.81], [4.11, 6.15, 30.79], [3.85, 0.28, 30.84], [2.36, 6.31, 31.1], [3.68, 9.46, 31.35], [0.33, 2.9, 31.56], [4.98, 9.98, 44.49], [3.33, 9.23, 43.75], [1.52, 10.16, 43.3], [5.88, 9.52, 42.66], [3.99, 10.48, 42.11], [2.12, 9.85, 41.3], [0.27, 10.79, 40.96], [3.38, 7.64, 40.08], [2.75, 11.1, 39.65], [0.88, 10.48, 38.8], [3.98, 8.92, 38.38], [2.12, 8.28, 37.55], [1.49, 11.75, 37.1], [4.61, 8.58, 36.3], [2.75, 9.53, 35.87], [0.9, 8.89, 35.0], [5.24, 9.79, 34.79], [3.48, 9.28, 33.77], [1.57, 10.12, 33.46], [6.07, 9.41, 32.24], [6.22, 12.48, 44.49], [4.57, 11.74, 43.75], [2.76, 0.13, 43.3], [0.92, 12.03, 42.66], [5.23, 0.44, 42.11], [3.36, 12.36, 41.3], [1.51, 0.75, 40.96], [4.62, 10.15, 40.08], [3.99, 1.07, 39.65], [2.12, 0.44, 38.8], [5.22, 11.43, 38.38], [3.36, 10.79, 37.57], [2.73, 1.72, 37.09], [5.83, 11.12, 36.22], [4.0, 12.05, 35.96], [2.18, 11.41, 35.05], [0.33, 12.35, 34.68], [4.52, 11.81, 32.55], [2.85, 0.08, 33.51], [0.87, 11.9, 32.61], [1.26, 2.45, 44.49], [5.81, 1.71, 43.75], [4.0, 2.64, 43.3], [2.16, 1.99, 42.66], [0.27, 2.95, 42.11], [4.6, 2.33, 41.3], [2.75, 3.26, 40.96], [5.86, 0.12, 40.08], [5.23, 3.58, 39.65], [3.36, 2.95, 38.8], [0.26, 1.39, 38.38], [4.6, 0.77, 37.56], [3.97, 4.21, 37.04], [0.88, 1.08, 36.25], [5.23, 2.02, 35.78], [3.4, 1.37, 35.02], [1.51, 2.3, 34.61], [5.85, 1.63, 33.65], [4.02, 2.61, 33.42], [2.38, 1.82, 32.38], [2.5, 4.96, 44.49], [0.85, 4.22, 43.75], [5.24, 5.14, 43.3], [3.4, 4.5, 42.66], [1.51, 5.46, 42.11], [5.84, 4.84, 41.3], [3.99, 5.77, 40.96], [0.9, 2.63, 40.08], [0.27, 6.09, 39.65], [4.6, 5.46, 38.8], [1.5, 3.9, 38.38], [5.84, 3.25, 37.51], [5.21, 6.7, 37.01], [2.11, 3.57, 36.22], [0.26, 4.51, 35.8], [4.61, 3.88, 34.96], [2.72, 4.82, 34.58], [0.91, 4.13, 33.65], [5.28, 5.15, 33.39], [3.43, 4.66, 32.46], [3.74, 7.47, 44.49], [2.09, 6.72, 43.75], [0.28, 7.65, 43.3], [4.64, 7.01, 42.66], [2.75, 7.97, 42.11], [0.88, 7.34, 41.3], [5.23, 8.28, 40.96], [2.14, 5.13, 40.08], [1.51, 8.6, 39.65], [5.84, 7.97, 38.8], [2.74, 6.41, 38.38], [0.88, 5.78, 37.54], [0.26, 9.23, 37.09], [3.35, 6.08, 36.22], [1.52, 7.02, 35.84], [5.88, 6.38, 34.97], [3.98, 7.32, 34.55], [2.18, 6.63, 33.53], [0.35, 7.61, 33.37], [4.69, 7.2, 32.53]], "largest_force_eV_per_A": 0.053}, "notes_on_the_results": {"warnings": ["Alone, the slab of SiB₃ has states deep in its gap, as a face that isn't fully reconstructed does. Its bare levels, the dipole and the work may therefore be far from a real surface's, and so may the line-up where the crystals hardly bond.", "The joined cell has rearranged, moving an atom of Si in SiB₃ by 2.4 Å, and another search could end elsewhere.", "The crystals have begun to react or mix, and the values include that. These atoms have lost at least half of their shortest bonds to their own crystal, and are bonded to the other: 1 Si of SiB₃ (from B to W) and 1 W of WN (from N to B)."]}, "run_times": ["structure search with the learned potential PET-MAD and D3 (292 atoms): 1,194 s on 16 vCPUs (AMD EPYC).", "r²SCAN+rVV10 potentials and edges of a bulk crystal in our DFT code (32 atoms): 14 s on 16 vCPUs (AMD EPYC).", "HSE06 band edges of a bulk crystal in our DFT code (32 atoms): 16 s on 16 vCPUs (Intel Xeon).", "r²SCAN+rVV10 relaxation of a slab in our DFT code, 5 runs (100 to 292 atoms): 217 to 2,148 s each on 16 vCPUs (Intel Xeon).", "r²SCAN+rVV10 single point of a slab in our DFT code, 2 runs (292 atoms): 421 to 649 s each on 60 vCPUs (Intel Xeon).", "r²SCAN+rVV10 single point of a slab in our DFT code, 3 runs (100 to 192 atoms): 168 to 295 s each on 16 vCPUs (Intel Xeon)."]}